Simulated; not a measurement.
{"series": "Adsorption of pyridine on bare Al₂O₃", "what_changes": "its form and face", "about": "These values are gathered from the members' own records, and the series may have further members that aren't given here. A pair of members is compared in the methods that have both. The methods disagree on it if two put it in opposite orders, each by more than any stated margin, and it's otherwise too close to tell if one is within that margin. Signs are counted likewise. A percentage is null where the mean size is within the margin. Agreement between methods doesn't show that they're right.", "quantities": [{"quantity": "adsorption energy, in eV", "methods_and_checks": ["Plane-wave PAW DFT, with one adsorbate in a periodic slab's cell. A learned potential proposed the poses, r²SCAN+rVV10 relaxed the best, and the other functionals took its lowest structure, which they relaxed again on metals and left as it was elsewhere, so another form may be lower in them. Each value is for the lowest structure found in which the adsorbate stays whole, counted from the clean slab and the free adsorbate, and is negative for binding. A member that reacted in every start, or in effect in its lowest structure, is missing. Reactions weren't searched for and no barrier was calculated, so a member with no remark on a lower product may be only metastable too. Members can also differ in their cell, as each one's coverage shows, and unlike surfaces in their slab's thickness and in how fully they're ended."], "members": [{"member": "bare α-Al₂O₃(0001)", "note": "0.7 per nm²; N bonded to the surface's Al at 1.95 Å", "r²SCAN+rVV10": -2.03, "rev-vdW-DF2": -1.88, "RPBE-D3": -1.82, "HSE06-D3": -2.13, "ωB97M-V": -2.03}, {"member": "bare α-Al₂O₃(1-102)", "note": "0.8 per nm²; N bonded to the surface's Al at 2.00 Å", "r²SCAN+rVV10": -1.81, "rev-vdW-DF2": -1.65, "RPBE-D3": -1.6, "HSE06-D3": -1.85, "ωB97M-V": -1.84}, {"member": "bare amorphous Al₂O₃", "note": "0.9 per nm²; N bonded to the surface's Al at 2.00 Å, with 1 Al–O bond of the slab opened; its class is unchecked against measurements. ", "r²SCAN+rVV10": -1.82, "rev-vdW-DF2": -1.64, "RPBE-D3": -1.5, "HSE06-D3": -1.87, "ωB97M-V": -1.83}], "agreement": {"margin": 0.05, "all methods": {"on_each_member's_sign": {"agree": 3, "disagree": 0}, "on_each_pair's_order": {"agree": 2, "disagree": 0, "too_close_to_tell": 1}}, "rev-vdW-DF2 against r²SCAN+rVV10": {"on_each_member's_sign": {"agree": 3, "disagree": 0}, "on_each_pair's_order": {"agree": 2, "disagree": 0, "too_close_to_tell": 1}, "mean_difference": 0.163, "mean_absolute_difference_as_percent_of_the_mean_size": 8.7, "mean_absolute_difference_in_changes_between_members_as_percent_of_their_mean_size": 13.6}, "RPBE-D3 against r²SCAN+rVV10": {"on_each_member's_sign": {"agree": 3, "disagree": 0}, "on_each_pair's_order": {"agree": 2, "disagree": 0, "too_close_to_tell": 1}, "mean_difference": 0.247, "mean_absolute_difference_as_percent_of_the_mean_size": 13.1, "mean_absolute_difference_in_changes_between_members_as_percent_of_their_mean_size": 50.0}, "HSE06-D3 against r²SCAN+rVV10": {"on_each_member's_sign": {"agree": 3, "disagree": 0}, "on_each_pair's_order": {"agree": 2, "disagree": 0, "too_close_to_tell": 1}, "mean_difference": -0.0633, "mean_absolute_difference_as_percent_of_the_mean_size": 3.4, "mean_absolute_difference_in_changes_between_members_as_percent_of_their_mean_size": 27.3}, "ωB97M-V against r²SCAN+rVV10": {"on_each_member's_sign": {"agree": 3, "disagree": 0}, "on_each_pair's_order": {"agree": 2, "disagree": 0, "too_close_to_tell": 1}, "mean_difference": -0.0133, "mean_absolute_difference_as_percent_of_the_mean_size": 0.7, "mean_absolute_difference_in_changes_between_members_as_percent_of_their_mean_size": 13.6}}}]}